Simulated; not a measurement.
{"formula": "InAsS3", "space_group": "Pnma", "property": "band gap", "method": {"name": "HSE06, without phonons or spin–orbit coupling, but for the values that name the coupling", "program": "dft", "known_error": "In our tests on 150 semiconductors to which it gave 1 to 4 eV, HSE06 missed the measured gap by 0.3 eV on average, and was up to about 1 eV too narrow in ionic ones."}, "notes": ["HSE06's band edges were sought on its k-mesh, at points where the ground state's bands lie at or near their edges, and where its own levels pointed to a narrower gap. So a place that symmetry doesn't fix is usually taken from those bands, and is only rough.", "Coordinates of k are in the reciprocal axes of the conventional cell."], "caution": "The crystal's structure or ground state is in some doubt; see the notes after the results.", "values": {"band_gap_eV": 1.66, "gap_type": "indirect", "valence_top_at": "near k = (0.39, 0.09, 0)", "conduction_bottom_at": "near k = (0.22, 0, 0)", "least_direct_gap_eV": 1.72, "least_direct_gap_at": "near k = (0.22, 0, 0)", "band_gap_with_spin_orbit_eV": 1.65}, "structure": {"cell": {"a": 9.501, "b": 3.68, "c": 13.216}, "sites": [["In", "4c", 0.1467, 0.25, 0.0414], ["As", "4c", 0.0479, 0.25, 0.634], ["S", "4c", 0.0011, 0.25, 0.8794], ["S", "4c", 0.1583, 0.25, 0.4807], ["S", "4c", 0.3162, 0.25, 0.2001]], "relaxed_in": "r²SCAN+rVV10", "starting_structure": "a guess, made by putting other elements into another crystal's structure, and relaxing or resizing it with learned potentials"}, "ground_state": {"method": "r²SCAN+rVV10", "program": "dft", "energy_above_hull_meV_per_atom": 43, "band_gap_eV": 1.11, "magnetic_order": "none"}, "notes_on_the_results": {"notes": ["At their nearest, the two edges' k-points lie 0.19 Å⁻¹ apart.", "The gap with spin–orbit coupling is HSE06's, less the 0.01 eV that the coupling takes from the gap in r²SCAN on this structure.", "The remaining notes are on the crystal's structure and ground state.", "Learned potentials relaxed some other structures of this formula and put them higher, and DFT didn't calculate them, so one may still be lower."]}, "run_times": {"this_property": ["HSE06 single point with band energies (20 atoms, 32 k-points, bands at 7 k-points): 40 s on 32 vCPUs (AMD EPYC).", "r²SCAN single point, 2 runs (20 atoms): 17 s (20 k-points) and 25 s (84 k-points) on 4 vCPUs (AMD EPYC).", "r²SCAN single point with band energies (20 atoms, 20 k-points, bands at 68 k-points): 10 s on 16 vCPUs (AMD EPYC).", "r²SCAN single point with band energies, 3 runs (20 atoms, 20 k-points): from 14 s (bands at 7 k-points) to 28 s (bands at 18 k-points) on 4 vCPUs (AMD EPYC), summing to 58 s.", "r²SCAN+SOC single point with band energies (20 atoms, 20 k-points, with a search for the band edges over many further k-points): 29 s on 16 vCPUs (AMD EPYC).", "Together these used 38 vCPU-minutes.", "Of these, the runs added for a study of the band edges with spin–orbit coupling (methods run: r²SCAN, r²SCAN+SOC) used 17 vCPU-minutes.", "A calculation may also rest on runs that weren't added for it."]}}